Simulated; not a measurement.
{"formula": "YPtCuSi2", "space_group": "P4/nmm", "property": "plasma frequency and Fermi velocity", "method": {"name": "r²SCAN", "program": "The DFT code and BoltzTraP2 26.3.1", "known_error": "In our tests on 28 metals, its plasma frequencies missed the measured ones by 13% in the median and were mostly too high, most of all in the magnets Fe and FeSn, at 1.7 and 2.6 times the measured."}, "notes": ["BoltzTraP2 interpolated the bands from 315 irreducible k-points. The sums over the Fermi surface are at 300 K, without spin–orbit coupling. The plasma frequency is Drude's, unscreened. All electrons are taken to have one mean free path λ, which isn't calculated. Correlations that make electrons heavier are left out."], "structure": {"origin_choice": 2, "cell": {"a": 4.061, "c": 10.037}, "sites": [["Y", "2c", 0.25, 0.25, 0.2385], ["Pt", "2c", 0.25, 0.25, 0.6296], ["Cu", "2a", 0.75, 0.25, 0], ["Si", "2b", 0.75, 0.25, 0.5], ["Si", "2c", 0.25, 0.25, 0.8704]], "relaxed_in": "r²SCAN", "starting_structure": "a guess, made by putting other elements into another crystal's structure, and relaxing or resizing it with learned potentials"}, "values": {"plasma_frequency_eV": 5.44, "rms_fermi_velocity_1e5_m_per_s": 8.09, "resistivity_times_mean_free_path_1e-16_ohm_m2": 13.9, "lowest_plasma_frequency_eV": 4.36, "highest_plasma_frequency_eV": 5.9, "resistivity_times_mean_free_path_along_best_axis_1e-16_ohm_m2": 11.8, "resistivity_times_mean_free_path_along_worst_axis_1e-16_ohm_m2": 21.5}, "ground_state": {"method": "r²SCAN", "program": "dft", "energy_above_hull_meV_per_atom": 11, "magnetic_order": "none"}, "notes_on_the_results": {"notes": ["The plasma frequency is 5.90 eV in the ab plane and 4.36 along c, with a root mean square of 5.44. On their own k-mesh, these sums have 0.29 states per eV and atom at the Fermi level.", "The resistivity times λ is 11.8 × 10⁻¹⁶ Ω m² in the ab plane and 21.5 along c, with a harmonic mean of 13.9."]}, "run_times": {"this_property": ["r²SCAN single point with band energies (10 atoms, 256 k-points, bands at 56 k-points): 16 s on 4 vCPUs (AMD EPYC).", "r²SCAN single point with band energies, 4 runs (10 atoms, 256 k-points): from 8 s (bands at 135 k-points) to 13 s (bands at 320 k-points) on 16 vCPUs (AMD EPYC), summing to 43 s.", "BoltzTraP2, band interpolation and Boltzmann transport, 3 runs (10 atoms, 5 bands): from 9 s (56 irreducible k-points) to 10 s (315 irreducible k-points) on 4 vCPUs (AMD EPYC), summing to 29 s.", "Together these used 14 vCPU-minutes."]}}